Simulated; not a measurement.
{"material": "Pm-3m LaAlO₃(110) on P-4m2 Si₃Ge(112) [diamond structure (110)]", "family": "junctions of semiconductors and insulators", "design": {"substrate": "Si3Ge", "film": "LaAlO3 Pm-3m", "fit": 1}, "method": "One abrupt interface between two stoichiometric slabs in vacuum, at 0 K, with the film strained to the substrate. Indices are on the axes of each space group's standard setting. Each crystal was relaxed beforehand in r²SCAN+rVV10 in VASP. The learned potential PET-MAD ranked its faces and endings, and with D3 chose the arrangement, and but for magnetic metals and some other magnets set the film's thinning and inner displacements and each slab's far face, which DFT holds as they are. r²SCAN+rVV10 in our DFT code (PAW, 480 eV, dipole correction) relaxed up to 6 Å on each side of the interface, and the same atoms of each slab alone, for up to three pairs of endings. The values are those of the pair with the highest work of separation less the cost of its two cuts, which is the potential's less what the bare slabs gain in DFT. Band edges are those of the unstrained bulk crystals in HSE06, plus any spin–orbit shift from r²SCAN in VASP, lined up by the atoms' potentials in each slab's middle, and followed to the interface along any field there.", "check_against_measurements": {"summary": "The valence offsets were compared with published measurements on 103 pairs, whatever face was measured, and the conduction offsets on 40, many of them derived from measured gaps. They were 0.91 and 0.93 eV off (root mean square). Half of the valence offsets were within 0.38 eV, but 19 missed by over 1 eV, and the worst by 3.9 eV. Sorted afterwards, those with a face that is said to be made neutral by a partly filled plane, or with a warning of a field, did no better than predicting no change, and those with a gap of over 6 eV were about 1.2 eV off. The work and the dipole are unchecked. About a fifth of the library was added after this comparison: most of its magnets, ordered alloys and semimetals, every crystal of over 24 atoms, and those with Pr, Nd or a noble gas.", "properties": {"valence offset": {"bar": "missed, with a mean error in a change of 0.92 eV, against a bar of 0.35 and 1.76 for predicting no change", "least_change_taken_as_resolved": "0.95 eV"}, "conduction offset": {"bar": "missed, with a mean error in a change of 0.70 eV, against a bar of 0.35 and 1.42 for predicting no change", "least_change_taken_as_resolved": "0.95 eV"}}}, "warnings": ["Si₃Ge is a small ordered cell, which stands for a crystal whose mixed atoms are usually disordered. Its gap and band edges may differ from a random one's by a few tenths of an eV.", "Nothing tests how far the two crystals would react in time, or whether this interface could be grown. Other faces, endings or oxygen contents can give very different values."], "caution": "Some of these results are doubtful; see the notes after them.", "substrate": {"formula": "Si3Ge", "space_group": "P-4m2", "lattice_lengths_A": [3.868, 3.868, 5.496], "face": "(112)", "cells_in_the_ending": 1, "outer_planes_before_relaxing": "Si₃Ge, Si₃Ge at 2.0 Å", "on_the_relaxed_bare_face": "each element's outermost atom lies at a depth of 0.0 Å for Ge and 0.3 Å for Si", "hse06_gap_eV": 0.82, "r2scan_rvv10_gap_without_spin_orbit_coupling_eV": 0.47, "spin_orbit_coupling_included": true, "bare_ionisation_energy_eV": 5.23, "bare_electron_affinity_eV": 4.41}, "film": {"formula": "LaAlO3", "space_group": "Pm-3m", "lattice_lengths_A": [3.775, 3.775, 3.775], "face": "(110)", "cells_in_the_ending": 1, "outer_planes_before_relaxing": "O, LaAlO at 1.3 Å, O₂ at 2.7 Å (the cut goes through a plane of O₂, and leaves it partly filled, with O)", "on_the_relaxed_bare_face": "each element's outermost atom lies at a depth of 0.0 Å for O, 0.9 Å for La and 1.1 Å for Al", "note": "The lattice lengths are the unstrained crystal's, and the bare levels the strained film's.", "hse06_gap_eV": 4.87, "r2scan_rvv10_gap_without_spin_orbit_coupling_eV": 4.0, "spin_orbit_coupling_included": true, "bare_ionisation_energy_eV": 7.26, "bare_electron_affinity_eV": 2.4}, "fit": "2 cells of LaAlO₃(110) on 1 of Si₃Ge(112), with [1-10] along [1-10], in 42.4 Å² and 122 atoms; the film is strained by +2.7% and +2.5% in the plane and −1.1% along its normal", "values": {"valence_offset_eV": -4.61, "conduction_offset_eV": -0.56, "work_of_separation_J_per_m2": 2.08, "shortest_distance_across_A": 1.75, "interface_dipole_eV": -2.57, "alignment": "staggered (type II), with the lower conduction edge in LaAlO₃ and the higher valence edge in Si₃Ge"}, "standard_errors": {"valence_offset_eV": 0.2, "conduction_offset_eV": 0.2, "interface_dipole_eV": 0.2}, "definitions": {"valence_offset_eV": "The film's valence edge less the substrate's.", "conduction_offset_eV": "The film's conduction edge less the substrate's.", "work_of_separation_J_per_m2": "The energy to part the interface into two relaxed slabs, with the film still strained.", "shortest_distance_across_A": "The shortest distance between an atom of the substrate and one of the film.", "interface_dipole_eV": "How far joining raises the film's levels against the substrate's, from where a common vacuum level puts them.", "standard_errors": "Rough allowances for tied endings, a field in a slab, charge in r²SCAN's bands or a semimetal's gap on the k-mesh. They aren't statistical, and leave out the method's own error."}, "search": ["the learned potential PET-MAD, with D3's dispersion, relaxed 32 placings, and has a work of separation of 2.33 J/m² for this one", "Si₃Ge ends, before relaxing and in one cell of its face, in Si₃Ge, Si₃Ge at 2.0 Å", "LaAlO₃ ends, before relaxing and in one cell of its face, in O, LaAlO at 1.3 Å, O₂ at 2.7 Å (the cut goes through a plane of O₂, and leaves it partly filled, with O)", "Si₃Ge's indices are on its ordered cell's axes, and its (112) is the (110) face of its parent diamond structure", "the far face of Si₃Ge, away from the interface, is capped with hydrogen, which the count of atoms includes"], "other_endings": [], "bonding": "shortest distance across 1.75 Å (O–Si, the film's atom first); contacts within 1.17 times their covalent radii and 0.7 Å of both atoms' shortest: O–Si 4.7 per nm² at 1.75 Å, La–Ge 2.4 per nm² at 3.13 Å, La–Si 2.4 per nm² at 3.15 Å", "structure": {"cell_A": [[5.47, 0.0, 0.0], [0.0, 7.754, 0.0], [0.0, 0.0, 56.0]], "symbols": "Si Ge Si Si Si Ge Si Si Si Ge Si Si Si Ge Si Si Si Ge Si Si Si Ge Si Si Si Ge Si Si Si Ge Si Si Si Ge Si Si Si Ge Si Si Si Ge Si Si Si Ge Si Si H H H H O La Al O O O La Al O O O La Al O O O La Al O O O La Al O O O La Al O O O La Al O O O La Al O O O La Al O O O La Al O O O La Al O O O La Al O O O La Al O O O La Al O O", "substrate_atoms": 52, "positions_from_the_learned_potential_A": [[1.41, 3.8, 8.19], [2.72, 5.78, 8.21], [2.72, 1.87, 8.22], [1.35, 7.72, 8.23], [4.11, 1.85, 10.11], [0.01, 3.82, 10.12], [5.47, 7.69, 10.14], [4.1, 5.77, 10.15], [1.37, 7.66, 12.04], [2.73, 1.87, 12.06], [2.74, 5.75, 12.07], [1.37, 3.84, 12.09], [4.1, 5.72, 13.98], [0.0, 7.68, 14.0], [0.0, 3.8, 14.0], [4.1, 1.89, 14.02], [1.37, 3.79, 15.92], [2.74, 5.75, 15.94], [2.74, 1.88, 15.94], [1.37, 7.71, 15.96], [4.1, 1.86, 17.86], [0.0, 3.82, 17.88], [0.0, 7.7, 17.88], [4.1, 5.78, 17.9], [1.37, 7.69, 19.8], [2.74, 1.89, 19.82], [2.74, 5.77, 19.82], [1.37, 3.85, 19.83], [4.1, 5.76, 21.73], [0.0, 7.72, 21.75], [0.0, 3.84, 21.75], [4.1, 1.92, 21.77], [1.37, 3.83, 23.67], [2.74, 5.79, 23.69], [2.74, 1.91, 23.69], [1.37, 7.75, 23.71], [4.1, 1.88, 25.62], [5.47, 3.84, 25.63], [0.0, 7.72, 25.62], [4.1, 5.81, 25.66], [1.33, 7.7, 27.56], [2.72, 1.89, 27.58], [2.72, 5.79, 27.57], [1.36, 3.86, 27.59], [4.17, 5.77, 29.45], [0.14, 7.7, 29.6], [0.11, 3.85, 29.56], [4.2, 1.9, 29.47], [0.53, 3.8, 6.98], [3.62, 5.8, 6.97], [3.58, 1.84, 7.0], [0.48, 7.72, 7.01], [2.88, 1.9, 49.03], [1.92, 7.72, 48.1], [4.37, 1.9, 47.95], [4.58, 7.71, 48.03], [0.53, 1.9, 46.94], [3.29, 1.9, 46.5], [4.56, 7.72, 45.39], [1.78, 1.9, 45.41], [1.74, 7.71, 45.42], [3.04, 1.9, 43.98], [0.33, 1.9, 44.17], [1.78, 7.72, 42.77], [4.51, 1.9, 42.77], [4.51, 7.72, 42.77], [0.41, 1.9, 41.44], [3.15, 1.9, 41.44], [4.51, 7.72, 40.12], [1.78, 1.9, 40.12], [1.78, 7.72, 40.12], [3.15, 1.9, 38.8], [0.41, 1.9, 38.8], [1.78, 7.72, 37.48], [4.51, 1.9, 37.48], [4.51, 7.72, 37.48], [0.34, 1.9, 36.05], [3.1, 1.9, 36.19], [4.49, 7.72, 34.92], [1.79, 1.9, 34.82], [1.78, 7.71, 34.83], [3.24, 1.9, 33.62], [0.66, 1.89, 33.23], [2.01, 7.72, 32.19], [4.55, 1.91, 32.35], [4.51, 7.71, 32.44], [3.34, 1.92, 30.96], [2.88, 5.78, 49.03], [1.92, 3.84, 48.1], [4.37, 5.78, 47.95], [4.58, 3.84, 48.03], [0.53, 5.78, 46.94], [3.29, 5.77, 46.5], [4.56, 3.84, 45.39], [1.78, 5.78, 45.41], [1.74, 3.84, 45.42], [3.04, 5.77, 43.98], [0.33, 5.78, 44.17], [1.78, 3.84, 42.77], [4.51, 5.78, 42.77], [4.51, 3.84, 42.77], [0.41, 5.78, 41.44], [3.15, 5.78, 41.44], [4.51, 3.84, 40.12], [1.78, 5.78, 40.12], [1.78, 3.84, 40.12], [3.15, 5.78, 38.8], [0.41, 5.78, 38.8], [1.78, 3.84, 37.48], [4.51, 5.78, 37.48], [4.51, 3.84, 37.48], [0.34, 5.78, 36.05], [3.1, 5.77, 36.19], [4.48, 3.84, 34.92], [1.79, 5.78, 34.82], [1.77, 3.84, 34.82], [3.24, 5.77, 33.62], [0.66, 5.78, 33.23], [1.98, 3.84, 32.18], [4.54, 5.77, 32.34], [4.55, 3.84, 32.44], [3.32, 5.76, 30.96]], "relaxed_positions_A": [[1.41, 3.8, 8.19], [2.72, 5.78, 8.21], [2.72, 1.87, 8.22], [1.35, 7.72, 8.23], [4.11, 1.85, 10.11], [0.01, 3.82, 10.12], [5.47, 7.69, 10.14], [4.1, 5.77, 10.15], [1.37, 7.66, 12.04], [2.73, 1.87, 12.06], [2.74, 5.75, 12.07], [1.37, 3.84, 12.09], [4.1, 5.72, 13.98], [0.0, 7.68, 14.0], [0.0, 3.8, 14.0], [4.1, 1.89, 14.02], [1.37, 3.79, 15.92], [2.74, 5.75, 15.94], [2.74, 1.88, 15.94], [1.37, 7.71, 15.96], [4.1, 1.86, 17.86], [0.0, 3.82, 17.88], [0.0, 7.7, 17.88], [4.1, 5.78, 17.9], [1.37, 7.69, 19.8], [2.74, 1.89, 19.82], [2.74, 5.77, 19.82], [1.37, 3.85, 19.83], [4.1, 5.76, 21.73], [0.0, 7.72, 21.75], [0.0, 3.84, 21.75], [4.1, 1.92, 21.77], [1.37, 3.83, 23.67], [2.74, 5.79, 23.69], [2.74, 1.91, 23.69], [1.37, 7.75, 23.71], [4.1, 1.89, 25.62], [5.47, 3.84, 25.63], [-0.0, 7.73, 25.63], [4.1, 5.8, 25.66], [1.35, 7.7, 27.55], [2.72, 1.9, 27.58], [2.72, 5.79, 27.57], [1.36, 3.87, 27.59], [4.15, 5.77, 29.44], [0.13, 7.7, 29.6], [0.11, 3.86, 29.57], [4.2, 1.92, 29.46], [0.53, 3.8, 6.98], [3.62, 5.8, 6.97], [3.58, 1.84, 7.0], [0.48, 7.72, 7.01], [2.9, 1.9, 49.01], [1.94, 7.72, 48.07], [4.39, 1.9, 47.92], [4.6, 7.72, 48.01], [0.54, 1.9, 46.92], [3.31, 1.9, 46.47], [4.58, 7.72, 45.37], [1.8, 1.9, 45.38], [1.76, 7.72, 45.39], [3.05, 1.9, 43.95], [0.35, 1.9, 44.15], [1.8, 7.72, 42.74], [4.53, 1.9, 42.74], [4.53, 7.72, 42.74], [0.43, 1.9, 41.42], [3.16, 1.9, 41.42], [4.53, 7.72, 40.1], [1.8, 1.9, 40.1], [1.8, 7.72, 40.1], [3.16, 1.9, 38.78], [0.43, 1.9, 38.78], [1.8, 7.72, 37.46], [4.53, 1.9, 37.46], [4.53, 7.72, 37.46], [0.35, 1.9, 36.04], [3.09, 1.9, 36.21], [4.53, 7.72, 34.86], [1.82, 1.9, 34.79], [1.78, 7.72, 34.83], [3.3, 1.91, 33.64], [0.69, 1.9, 33.21], [2.0, 7.72, 32.11], [4.55, 1.9, 32.33], [4.53, 7.72, 32.43], [3.31, 1.91, 30.97], [2.9, 5.78, 49.01], [1.94, 3.84, 48.07], [4.39, 5.78, 47.92], [4.6, 3.84, 48.01], [0.54, 5.78, 46.92], [3.31, 5.78, 46.47], [4.58, 3.84, 45.37], [1.8, 5.78, 45.38], [1.76, 3.84, 45.39], [3.05, 5.78, 43.95], [0.35, 5.78, 44.15], [1.8, 3.84, 42.74], [4.53, 5.78, 42.74], [4.53, 3.84, 42.74], [0.43, 5.78, 41.42], [3.16, 5.78, 41.42], [4.53, 3.84, 40.1], [1.8, 5.78, 40.1], [1.8, 3.84, 40.1], [3.16, 5.78, 38.78], [0.43, 5.78, 38.78], [1.8, 3.84, 37.46], [4.53, 5.78, 37.46], [4.53, 3.84, 37.46], [0.36, 5.78, 36.04], [3.09, 5.78, 36.21], [4.53, 3.84, 34.86], [1.82, 5.78, 34.79], [1.77, 3.84, 34.83], [3.29, 5.77, 33.64], [0.68, 5.79, 33.21], [1.99, 3.84, 32.1], [4.55, 5.78, 32.32], [4.56, 3.84, 32.43], [3.29, 5.77, 30.97]], "largest_force_eV_per_A": 0.037}, "notes_on_the_results": {"warnings": ["Alone, the slab of Si₃Ge has states deep in its gap, as a face that isn't fully reconstructed does. Its bare levels, the dipole and the work may therefore be far from a real surface's, and so may the line-up where the crystals hardly bond.", "LaAlO₃'s bare levels, and so the dipole, are those of its partly filled plane, and may be far from a real surface's. So may the line-up, where the crystals hardly bond.", "In r²SCAN's narrower gaps the two crystals' bands overlap, so charge that passes between them may make the offsets too small."]}, "run_times": ["structure search with the learned potential PET-MAD and D3 (122 atoms): 299 s on 16 vCPUs (AMD EPYC).", "r²SCAN+rVV10 potentials and edges of a bulk crystal in our DFT code, 2 runs (4 to 5 atoms): 4 s each on 16 vCPUs (AMD EPYC).", "HSE06 band edges of a bulk crystal in our DFT code, 2 runs (4 to 5 atoms): 5 to 7 s each on 16 vCPUs (AMD EPYC).", "r²SCAN+rVV10 relaxation of a slab in our DFT code, 3 runs (52 to 122 atoms): 89 to 436 s each on 16 vCPUs (AMD EPYC, Intel Xeon).", "r²SCAN+rVV10 single point of a slab in our DFT code, 3 runs (52 to 122 atoms): 27 to 113 s each on 16 vCPUs (AMD EPYC, Intel Xeon)."]}